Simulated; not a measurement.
{"series": "Thermal ALD on CoAl(110) with Al(CH3CH(CH2)CH3)3", "what_changes": "the metal's precursor", "about": "These values are gathered from the members' own records, and the series may have further members that aren't given here. A pair of members is compared in the methods that have both. The methods disagree on it if two put it in opposite orders, each by more than any stated margin, and it's otherwise too close to tell if one is within that margin. Signs are counted likewise. A percentage is null where the mean size is within the margin. Agreement between methods doesn't show that they're right.", "quantities": [{"quantity": "the lowest temperature at which the precursor by itself goes on depositing its metal, or a carbide, nitride, oxide or phosphide of it, in K", "methods_and_checks": ["Our own mean-field simulations of thermal ALD on one face of the film, every 25 °C from 50 to 650 °C, with rate constants from plane-wave DFT: rev-vdW-DF2's structures and vibrations, and each functional's single points. Doses are 10 Pa of the precursor for 2 s and 100 Pa of each co-reactant for 10 s. optB88-vdW is close kin to rev-vdW-DF2, and RPBE has no dispersion, which can give a molecule a false barrier to landing. The model has only the film's own surface and buries free carbon only where a quantity says so, so it can miss the decomposition that ends a real window. It assumes that by-products never return, so that an uphill cycle can run, that a dose of Si or B limits itself, and that just one layer of a compound film can react in a cycle, and mixes freely. It also assumes that H and a co-reactant's own species don't crowd the precursor's, though in DFT's layers they do. Many windows rest on that, so a note gives rev-vdW-DF2's value with shared crowding where it differs. Each cycle has its own list of steps, whose choice can change a carbon-bearing precursor's growth hundreds of times, and decide whether there is any. A full layer can jam, since a step's products need their whole size in it, which can give a false lack of growth. Growth can be very sensitive to those sizes: making one residue 7% smaller cut one cycle's a hundredfold, and giving fragments that differ only in H their own sizes, in place of one, moved some onsets by over 200 K, in several functionals alike. Growth counts as the film's where it's near its composition, the precursor doesn't go on depositing with its residues, and no one foreign solid stays favoured, with over one atom a nm² of its foreign elements on the face, through all the doses (in unlimited growth, the precursor's) of the last cycle, or of most of the last ones where they swing. One usually is after some dose, so a real film may be impure. Growth doesn't count as self-limited where a longer dose of the precursor, or of a co-reactant with Al or Zn, was found to raise the deposit steeply, to several layers. All four functionals put every checked deposition from a halide, a carbonyl or RuO4 too far uphill, by about half of its enthalpy's mean size, so a lack of growth, or etching, may be false even where they agree. This model missed our pass mark against published processes (70% of each outcome right, and temperatures within 50 K, better than guessing their median and 75% in order). So did an earlier version, whose cases guided its changes. It ran at its own doses, on flat faces, and is fitted to no case, but wasn't built blind to any. Growth counted, self-limited or not, at any temperature that the paper tried, unless one foreign solid stayed favoured. The figures are rev-vdW-DF2's. Its new cases are too few for a pass. Of 6 processes that grew the metal, it grew it in 3, but all of those are just old cases with one more dose. In 6 that grew an oxide or a nitride, it grew no metal, but nothing else either. For 7 precursors, its temperatures of decomposition were a mean 219 K from the published ones (42% of the absolute temperature; +162 K with its sign), or 120 K (23%; +40 K) if their carbon can become graphite, against 85 K for guessing their median. Many of the published ones are only upper bounds, and one is disputed. On the old cases, which are no test of the changes, it grew the metal in 19 of the 24 that did (RPBE in 4, and rev-vdW-DF2 in 2 if every adsorbate crowds every other), and wrongly in 3 of the 11 that didn't. It was off by 78 K (16%; +58 K) in 18 lowest reported temperatures of growth, against 47 K for guessing, and by 267 K (50%; +255 K) in 8 of decomposition, or 126 K (24%; +37 K) with graphite, against 86 K. Temperatures outside 50 to 650 °C count as those ends, and without graphite 9 of the 15 precursors didn't decompose below 650 °C. Most of the processes that grew the metal burn the ligands of Ru, Rh or Ir, and none confirms the model's growth from a chloride, or of a silicide or an aluminide. The model also missed our pass mark on published processes for Co, Cu, Ni, Pt, W and four nitrides, with no silicide or aluminide among them. They were listed beforehand, but the model was then changed after runs on closely related cycles, and a few weren't calculated. In rev-vdW-DF2 it grew the metal in 13 of 15 that did (7 if every adsorbate crowds every other, and 4 in RPBE), though two of those were only a Cu precursor's own decomposition. The count stayed at 13 until more of nitrogen's steps were added, which made it 14, but that came after these results had been seen, so the gain is no test. It grew the metal in just 2 of 12 more that had been set aside as poorer tests. It grew a conducting nitride in 2 of 10 that did, and only from 450 °C. Of 28 that gave an oxide, another nitride or nothing, it wrongly grew the conductor in 11 (4 with that crowding), and nothing in 14. With O₂ or O₃ as the only co-reactant, all 12 processes of Co, Cu, Ni and W really gave oxides, but it gave the metal in 7. It was off by a mean 122 K (23% of the absolute temperature; +89 K with its sign) in 11 lowest reported temperatures of growth, most of all on the nitrides, against 79 K for guessing their median. In 11 temperatures of decomposition, many only bounds and none on Cu or Ni, it was off by 264 K (51%; +264 K), or 135 K (26%; +84 K) with graphite, against 66 K. Those figures count as 650 °C the 2 that didn't grow below that, and the 7 that didn't decompose (1 with graphite)."], "members": [{"member": "Co(CH2CHCH2)(CO)3", "note": "No temperature can be given in RPBE. With shared crowding, 448 K. Any metal from the precursor by itself grows at this compound face's rates, though it would soon cover the face, so such growth may be false. The precursor's carbon has no sink in the model's main runs, so any that stays shuts the face, and limits the growth by assumption. A lack of deposition by the precursor alone, or a window's upper end, is therefore no sign that it's stable. In the other limit, if its carbon can also become graphite with no barrier, which may be too easy, the precursor alone first goes on depositing at 150 °C in rev-vdW-DF2. Only bare C atoms and chains become graphite, so any other fragments can jam the face, and delay that by over 100 K.", "rev-vdW-DF2": 423.0, "r²SCAN+rVV10": 498.0, "optB88-vdW": 398.0}, {"member": "Co(CO)3(NO)", "note": "No temperature can be given in rev-vdW-DF2, r²SCAN+rVV10 and optB88-vdW. Any metal from the precursor by itself grows at this compound face's rates, though it would soon cover the face, so such growth may be false. The precursor's carbon has no sink in the model's main runs, so any that stays shuts the face, and limits the growth by assumption. A lack of deposition by the precursor alone, or a window's upper end, is therefore no sign that it's stable. In the other limit, if its carbon can also become graphite with no barrier, which may be too easy, the precursor alone still stops up to 650 °C in rev-vdW-DF2. Other residues, or fragments that don't reach bare C, can still shut the face, so that is no sign of stability either. Near or below the simulated amounts of N* and O*, DFT's layers rebuild the face or react, so their saturation is unsure, and a real face may go on reacting.", "RPBE": 848.0}, {"member": "Co(EtCp)2", "note": "No temperature can be given in rev-vdW-DF2, r²SCAN+rVV10, optB88-vdW and RPBE. The precursor's carbon has no sink in the model's main runs, so any that stays shuts the face, and limits the growth by assumption. A lack of deposition by the precursor alone, or a window's upper end, is therefore no sign that it's stable. In the other limit, if its carbon can also become graphite with no barrier, which may be too easy, the precursor alone first goes on depositing at 550 °C in rev-vdW-DF2. Only bare C atoms and chains become graphite, so any other fragments can jam the face, and delay that by over 100 K."}, {"member": "Co(Me-amd)2", "note": "No temperature can be given in rev-vdW-DF2, r²SCAN+rVV10, optB88-vdW and RPBE. The precursor's carbon has no sink in the model's main runs, so any that stays shuts the face, and limits the growth by assumption. A lack of deposition by the precursor alone, or a window's upper end, is therefore no sign that it's stable. In the other limit, if its carbon can also become graphite with no barrier, which may be too easy, the precursor alone first goes on depositing at 150 °C in rev-vdW-DF2. Only bare C atoms and chains become graphite, so any other fragments can jam the face, and delay that by over 100 K. Each functional takes free Co(Me-amd)2 at its own lowest spin, with 1 unpaired electron in rev-vdW-DF2, but 3 in r²SCAN+rVV10. On the face they all began from rev-vdW-DF2's spin, so one that favours another may bind it too weakly, by up to several tenths of an eV."}, {"member": "Co(acac)2", "note": "No temperature can be given in rev-vdW-DF2, r²SCAN+rVV10, optB88-vdW and RPBE. The precursor's carbon has no sink in the model's main runs, so any that stays shuts the face, and limits the growth by assumption. A lack of deposition by the precursor alone, or a window's upper end, is therefore no sign that it's stable. In the other limit, if its carbon can also become graphite with no barrier, which may be too easy, the precursor alone first goes on depositing at 600 °C in rev-vdW-DF2. Only bare C atoms and chains become graphite, so any other fragments can jam the face, and delay that by over 100 K. Each functional takes free Co(acac)2 at its own lowest spin, with 1 unpaired electron in rev-vdW-DF2, but 3 in r²SCAN+rVV10. On the face they all began from rev-vdW-DF2's spin, so one that favours another may bind it too weakly, by up to several tenths of an eV."}, {"member": "Co(acac)3", "note": "No temperature can be given in rev-vdW-DF2, r²SCAN+rVV10, optB88-vdW and RPBE. The precursor's carbon has no sink in the model's main runs, so any that stays shuts the face, and limits the growth by assumption. A lack of deposition by the precursor alone, or a window's upper end, is therefore no sign that it's stable. In the other limit, if its carbon can also become graphite with no barrier, which may be too easy, the precursor alone first goes on depositing at 550 °C in rev-vdW-DF2. Only bare C atoms and chains become graphite, so any other fragments can jam the face, and delay that by over 100 K."}, {"member": "Co(iPr-amd)2", "note": "No temperature can be given in rev-vdW-DF2, r²SCAN+rVV10, optB88-vdW and RPBE. As the precursor lands, a ligand already lets go of much of its hold on the metal, so its binding includes that, and its first barriers aren't those of the whole molecule. Whether a search finds such a form is partly chance, and can make similar precursors' binding differ by over 2 eV. The precursor's carbon has no sink in the model's main runs, so any that stays shuts the face, and limits the growth by assumption. A lack of deposition by the precursor alone, or a window's upper end, is therefore no sign that it's stable. In the other limit, if its carbon can also become graphite with no barrier, which may be too easy, the precursor alone first goes on depositing at 475 °C in rev-vdW-DF2. Only bare C atoms and chains become graphite, so any other fragments can jam the face, and delay that by over 100 K. Each functional takes free Co(iPr-amd)2 at its own lowest spin, with 1 unpaired electron in rev-vdW-DF2, but 3 in r²SCAN+rVV10 and 3 in RPBE. On the face they all began from rev-vdW-DF2's spin, so one that favours another may bind it too weakly, by up to several tenths of an eV."}, {"member": "Co(iPr-dad)2", "note": "No temperature can be given in rev-vdW-DF2, r²SCAN+rVV10, optB88-vdW and RPBE. The precursor's carbon has no sink in the model's main runs, so any that stays shuts the face, and limits the growth by assumption. A lack of deposition by the precursor alone, or a window's upper end, is therefore no sign that it's stable. In the other limit, if its carbon can also become graphite with no barrier, which may be too easy, the precursor alone first goes on depositing at 475 °C in rev-vdW-DF2. Only bare C atoms and chains become graphite, so any other fragments can jam the face, and delay that by over 100 K."}, {"member": "Co(tmeda)Cl2", "note": "No temperature can be given in rev-vdW-DF2, r²SCAN+rVV10, optB88-vdW and RPBE. The precursor's carbon has no sink in the model's main runs, so any that stays shuts the face, and limits the growth by assumption. A lack of deposition by the precursor alone, or a window's upper end, is therefore no sign that it's stable. In the other limit, if its carbon can also become graphite with no barrier, which may be too easy, the precursor alone first goes on depositing at 500 °C in rev-vdW-DF2. Only bare C atoms and chains become graphite, so any other fragments can jam the face, and delay that by over 100 K."}, {"member": "Co2(CO)8", "note": "Perhaps lower in optB88-vdW and RPBE. Any metal from the precursor by itself grows at this compound face's rates, though it would soon cover the face, so such growth may be false. The precursor's carbon has no sink in the model's main runs, so any that stays shuts the face, and limits the growth by assumption. A lack of deposition by the precursor alone, or a window's upper end, is therefore no sign that it's stable. In the other limit, if its carbon can also become graphite with no barrier, which may be too easy, the precursor alone first goes on depositing at 75 °C in rev-vdW-DF2. Only bare C atoms and chains become graphite, so any other fragments can jam the face, and delay that by over 100 K.", "rev-vdW-DF2": 348.0, "r²SCAN+rVV10": 373.0, "optB88-vdW": 323.0, "RPBE": 323.0}, {"member": "CoCl2", "note": "None up to 923 K in r²SCAN+rVV10 and RPBE. For this halide the functionals may err downhill. rev-vdW-DF2's enthalpy of 1/2 [CoCl2]2(g) → Co(s) + Cl2(g) at 25 °C is 0.99 eV, 40% under ωB97M-V's 1.66 (which uses the metal's measured sublimation), and optB88-vdW's is near it. So their growth, above all by the precursor alone, may be false or begin too cold. Any metal from the precursor by itself grows at this compound face's rates, though it would soon cover the face, so such growth may be false. In rev-vdW-DF2 CoCl2's dose is over 10,000 times its vapour pressure at 50 to 225 °C, so it would probably just condense there. The model doesn't let it, so any growth there may be false.", "rev-vdW-DF2": 573.0, "optB88-vdW": 598.0}, {"member": "CoCp(CO)2", "note": "No temperature can be given in rev-vdW-DF2, r²SCAN+rVV10, optB88-vdW and RPBE. The precursor's carbon has no sink in the model's main runs, so any that stays shuts the face, and limits the growth by assumption. A lack of deposition by the precursor alone, or a window's upper end, is therefore no sign that it's stable. In the other limit, if its carbon can also become graphite with no barrier, which may be too easy, the precursor alone first goes on depositing at 350 °C in rev-vdW-DF2. Only bare C atoms and chains become graphite, so any other fragments can jam the face, and delay that by over 100 K."}, {"member": "CoCp2", "note": "No temperature can be given in rev-vdW-DF2, r²SCAN+rVV10, optB88-vdW and RPBE. The precursor's carbon has no sink in the model's main runs, so any that stays shuts the face, and limits the growth by assumption. A lack of deposition by the precursor alone, or a window's upper end, is therefore no sign that it's stable. In the other limit, if its carbon can also become graphite with no barrier, which may be too easy, the precursor alone first goes on depositing at 325 °C in rev-vdW-DF2. Only bare C atoms and chains become graphite, so any other fragments can jam the face, and delay that by over 100 K."}, {"member": "CoH(PF3)4", "note": "None up to 923 K in RPBE. Any metal from the precursor by itself grows at this compound face's rates, though it would soon cover the face, so such growth may be false. AlF leaves as fast as its vapour pressure in the model allows at 275 °C in rev-vdW-DF2. That rate is an upper bound, and the pressure can be several powers of ten off, so any etching, onset or end of growth there is unsure.", "rev-vdW-DF2": 773.0, "r²SCAN+rVV10": 898.0, "optB88-vdW": 723.0}], "agreement": {"margin": 25.0, "all methods but RPBE": {"on_each_member's_sign": {"agree": 4, "disagree": 0}, "on_each_pair's_order": {"agree": 6, "disagree": 0}}, "all methods": {"on_each_member's_sign": {"agree": 4, "disagree": 0}, "on_each_pair's_order": {"agree": 6, "disagree": 0}}, "optB88-vdW against rev-vdW-DF2": {"on_each_member's_sign": {"agree": 4, "disagree": 0}, "on_each_pair's_order": {"agree": 6, "disagree": 0}, "mean_difference": -18.8, "mean_absolute_difference_as_percent_of_the_mean_size": 5.9, "mean_absolute_difference_in_changes_between_members_as_percent_of_their_mean_size": 15.8}, "r²SCAN+rVV10 against rev-vdW-DF2": {"on_each_member's_sign": {"agree": 3, "disagree": 0}, "on_each_pair's_order": {"agree": 3, "disagree": 0}, "mean_difference": 75.0, "mean_absolute_difference_as_percent_of_the_mean_size": 14.6, "mean_absolute_difference_in_changes_between_members_as_percent_of_their_mean_size": 23.5}}}, {"quantity": "the lowest temperature at which one dose of the precursor by itself leaves a C atom a nm² in broken ligands, in K", "methods_and_checks": ["Our own mean-field simulations of thermal ALD on one face of the film, every 25 °C from 50 to 650 °C, with rate constants from plane-wave DFT: rev-vdW-DF2's structures and vibrations, and each functional's single points. Doses are 10 Pa of the precursor for 2 s and 100 Pa of each co-reactant for 10 s. optB88-vdW is close kin to rev-vdW-DF2, and RPBE has no dispersion, which can give a molecule a false barrier to landing. The model has only the film's own surface and buries free carbon only where a quantity says so, so it can miss the decomposition that ends a real window. It assumes that by-products never return, so that an uphill cycle can run, that a dose of Si or B limits itself, and that just one layer of a compound film can react in a cycle, and mixes freely. It also assumes that H and a co-reactant's own species don't crowd the precursor's, though in DFT's layers they do. Many windows rest on that, so a note gives rev-vdW-DF2's value with shared crowding where it differs. Each cycle has its own list of steps, whose choice can change a carbon-bearing precursor's growth hundreds of times, and decide whether there is any. A full layer can jam, since a step's products need their whole size in it, which can give a false lack of growth. Growth can be very sensitive to those sizes: making one residue 7% smaller cut one cycle's a hundredfold, and giving fragments that differ only in H their own sizes, in place of one, moved some onsets by over 200 K, in several functionals alike. Growth counts as the film's where it's near its composition, the precursor doesn't go on depositing with its residues, and no one foreign solid stays favoured, with over one atom a nm² of its foreign elements on the face, through all the doses (in unlimited growth, the precursor's) of the last cycle, or of most of the last ones where they swing. One usually is after some dose, so a real film may be impure. Growth doesn't count as self-limited where a longer dose of the precursor, or of a co-reactant with Al or Zn, was found to raise the deposit steeply, to several layers. All four functionals put every checked deposition from a halide, a carbonyl or RuO4 too far uphill, by about half of its enthalpy's mean size, so a lack of growth, or etching, may be false even where they agree. This model missed our pass mark against published processes (70% of each outcome right, and temperatures within 50 K, better than guessing their median and 75% in order). So did an earlier version, whose cases guided its changes. It ran at its own doses, on flat faces, and is fitted to no case, but wasn't built blind to any. Growth counted, self-limited or not, at any temperature that the paper tried, unless one foreign solid stayed favoured. The figures are rev-vdW-DF2's. Its new cases are too few for a pass. Of 6 processes that grew the metal, it grew it in 3, but all of those are just old cases with one more dose. In 6 that grew an oxide or a nitride, it grew no metal, but nothing else either. For 7 precursors, its temperatures of decomposition were a mean 219 K from the published ones (42% of the absolute temperature; +162 K with its sign), or 120 K (23%; +40 K) if their carbon can become graphite, against 85 K for guessing their median. Many of the published ones are only upper bounds, and one is disputed. On the old cases, which are no test of the changes, it grew the metal in 19 of the 24 that did (RPBE in 4, and rev-vdW-DF2 in 2 if every adsorbate crowds every other), and wrongly in 3 of the 11 that didn't. It was off by 78 K (16%; +58 K) in 18 lowest reported temperatures of growth, against 47 K for guessing, and by 267 K (50%; +255 K) in 8 of decomposition, or 126 K (24%; +37 K) with graphite, against 86 K. Temperatures outside 50 to 650 °C count as those ends, and without graphite 9 of the 15 precursors didn't decompose below 650 °C. Most of the processes that grew the metal burn the ligands of Ru, Rh or Ir, and none confirms the model's growth from a chloride, or of a silicide or an aluminide. The model also missed our pass mark on published processes for Co, Cu, Ni, Pt, W and four nitrides, with no silicide or aluminide among them. They were listed beforehand, but the model was then changed after runs on closely related cycles, and a few weren't calculated. In rev-vdW-DF2 it grew the metal in 13 of 15 that did (7 if every adsorbate crowds every other, and 4 in RPBE), though two of those were only a Cu precursor's own decomposition. The count stayed at 13 until more of nitrogen's steps were added, which made it 14, but that came after these results had been seen, so the gain is no test. It grew the metal in just 2 of 12 more that had been set aside as poorer tests. It grew a conducting nitride in 2 of 10 that did, and only from 450 °C. Of 28 that gave an oxide, another nitride or nothing, it wrongly grew the conductor in 11 (4 with that crowding), and nothing in 14. With O₂ or O₃ as the only co-reactant, all 12 processes of Co, Cu, Ni and W really gave oxides, but it gave the metal in 7. It was off by a mean 122 K (23% of the absolute temperature; +89 K with its sign) in 11 lowest reported temperatures of growth, most of all on the nitrides, against 79 K for guessing their median. In 11 temperatures of decomposition, many only bounds and none on Cu or Ni, it was off by 264 K (51%; +264 K), or 135 K (26%; +84 K) with graphite, against 66 K. Those figures count as 650 °C the 2 that didn't grow below that, and the 7 that didn't decompose (1 with graphite)."], "members": [{"member": "Co(CH2CHCH2)(CO)3", "note": "None up to 923 K in RPBE. Perhaps lower in rev-vdW-DF2, r²SCAN+rVV10 and optB88-vdW. Any metal from the precursor by itself grows at this compound face's rates, though it would soon cover the face, so such growth may be false. The precursor's carbon has no sink in the model's main runs, so any that stays shuts the face, and limits the growth by assumption. A lack of deposition by the precursor alone, or a window's upper end, is therefore no sign that it's stable. In the other limit, if its carbon can also become graphite with no barrier, which may be too easy, the precursor alone first goes on depositing at 150 °C in rev-vdW-DF2. Only bare C atoms and chains become graphite, so any other fragments can jam the face, and delay that by over 100 K.", "rev-vdW-DF2": 323.0, "r²SCAN+rVV10": 323.0, "optB88-vdW": 323.0}, {"member": "Co(CO)3(NO)", "note": "None up to 923 K in rev-vdW-DF2, r²SCAN+rVV10, optB88-vdW and RPBE. Any metal from the precursor by itself grows at this compound face's rates, though it would soon cover the face, so such growth may be false. The precursor's carbon has no sink in the model's main runs, so any that stays shuts the face, and limits the growth by assumption. A lack of deposition by the precursor alone, or a window's upper end, is therefore no sign that it's stable. In the other limit, if its carbon can also become graphite with no barrier, which may be too easy, the precursor alone still stops up to 650 °C in rev-vdW-DF2. Other residues, or fragments that don't reach bare C, can still shut the face, so that is no sign of stability either. Near or below the simulated amounts of N* and O*, DFT's layers rebuild the face or react, so their saturation is unsure, and a real face may go on reacting."}, {"member": "Co(EtCp)2", "note": "None up to 923 K in RPBE. Perhaps lower in rev-vdW-DF2, r²SCAN+rVV10 and optB88-vdW. The precursor's carbon has no sink in the model's main runs, so any that stays shuts the face, and limits the growth by assumption. A lack of deposition by the precursor alone, or a window's upper end, is therefore no sign that it's stable. In the other limit, if its carbon can also become graphite with no barrier, which may be too easy, the precursor alone first goes on depositing at 550 °C in rev-vdW-DF2. Only bare C atoms and chains become graphite, so any other fragments can jam the face, and delay that by over 100 K.", "rev-vdW-DF2": 323.0, "r²SCAN+rVV10": 323.0, "optB88-vdW": 323.0}, {"member": "Co(Me-amd)2", "note": "Perhaps lower in rev-vdW-DF2, r²SCAN+rVV10, optB88-vdW and RPBE. The precursor's carbon has no sink in the model's main runs, so any that stays shuts the face, and limits the growth by assumption. A lack of deposition by the precursor alone, or a window's upper end, is therefore no sign that it's stable. In the other limit, if its carbon can also become graphite with no barrier, which may be too easy, the precursor alone first goes on depositing at 150 °C in rev-vdW-DF2. Only bare C atoms and chains become graphite, so any other fragments can jam the face, and delay that by over 100 K. Each functional takes free Co(Me-amd)2 at its own lowest spin, with 1 unpaired electron in rev-vdW-DF2, but 3 in r²SCAN+rVV10. On the face they all began from rev-vdW-DF2's spin, so one that favours another may bind it too weakly, by up to several tenths of an eV.", "rev-vdW-DF2": 323.0, "r²SCAN+rVV10": 323.0, "optB88-vdW": 323.0, "RPBE": 323.0}, {"member": "Co(acac)2", "note": "None up to 923 K in RPBE. Perhaps lower in rev-vdW-DF2, r²SCAN+rVV10 and optB88-vdW. The precursor's carbon has no sink in the model's main runs, so any that stays shuts the face, and limits the growth by assumption. A lack of deposition by the precursor alone, or a window's upper end, is therefore no sign that it's stable. In the other limit, if its carbon can also become graphite with no barrier, which may be too easy, the precursor alone first goes on depositing at 600 °C in rev-vdW-DF2. Only bare C atoms and chains become graphite, so any other fragments can jam the face, and delay that by over 100 K. Each functional takes free Co(acac)2 at its own lowest spin, with 1 unpaired electron in rev-vdW-DF2, but 3 in r²SCAN+rVV10. On the face they all began from rev-vdW-DF2's spin, so one that favours another may bind it too weakly, by up to several tenths of an eV.", "rev-vdW-DF2": 323.0, "r²SCAN+rVV10": 323.0, "optB88-vdW": 323.0}, {"member": "Co(acac)3", "note": "None up to 923 K in RPBE. Perhaps lower in rev-vdW-DF2, r²SCAN+rVV10 and optB88-vdW. The precursor's carbon has no sink in the model's main runs, so any that stays shuts the face, and limits the growth by assumption. A lack of deposition by the precursor alone, or a window's upper end, is therefore no sign that it's stable. In the other limit, if its carbon can also become graphite with no barrier, which may be too easy, the precursor alone first goes on depositing at 550 °C in rev-vdW-DF2. Only bare C atoms and chains become graphite, so any other fragments can jam the face, and delay that by over 100 K.", "rev-vdW-DF2": 323.0, "r²SCAN+rVV10": 323.0, "optB88-vdW": 323.0}, {"member": "Co(iPr-amd)2", "note": "None up to 923 K in RPBE. Perhaps lower in rev-vdW-DF2, r²SCAN+rVV10 and optB88-vdW. As the precursor lands, a ligand already lets go of much of its hold on the metal, so its binding includes that, and its first barriers aren't those of the whole molecule. Whether a search finds such a form is partly chance, and can make similar precursors' binding differ by over 2 eV. The precursor's carbon has no sink in the model's main runs, so any that stays shuts the face, and limits the growth by assumption. A lack of deposition by the precursor alone, or a window's upper end, is therefore no sign that it's stable. In the other limit, if its carbon can also become graphite with no barrier, which may be too easy, the precursor alone first goes on depositing at 475 °C in rev-vdW-DF2. Only bare C atoms and chains become graphite, so any other fragments can jam the face, and delay that by over 100 K. Each functional takes free Co(iPr-amd)2 at its own lowest spin, with 1 unpaired electron in rev-vdW-DF2, but 3 in r²SCAN+rVV10 and 3 in RPBE. On the face they all began from rev-vdW-DF2's spin, so one that favours another may bind it too weakly, by up to several tenths of an eV.", "rev-vdW-DF2": 323.0, "r²SCAN+rVV10": 323.0, "optB88-vdW": 323.0}, {"member": "Co(iPr-dad)2", "note": "None up to 923 K in RPBE. Perhaps lower in rev-vdW-DF2, r²SCAN+rVV10 and optB88-vdW. The precursor's carbon has no sink in the model's main runs, so any that stays shuts the face, and limits the growth by assumption. A lack of deposition by the precursor alone, or a window's upper end, is therefore no sign that it's stable. In the other limit, if its carbon can also become graphite with no barrier, which may be too easy, the precursor alone first goes on depositing at 475 °C in rev-vdW-DF2. Only bare C atoms and chains become graphite, so any other fragments can jam the face, and delay that by over 100 K.", "rev-vdW-DF2": 323.0, "r²SCAN+rVV10": 323.0, "optB88-vdW": 323.0}, {"member": "Co(tmeda)Cl2", "note": "None up to 923 K in RPBE. Perhaps lower in rev-vdW-DF2, r²SCAN+rVV10 and optB88-vdW. The precursor's carbon has no sink in the model's main runs, so any that stays shuts the face, and limits the growth by assumption. A lack of deposition by the precursor alone, or a window's upper end, is therefore no sign that it's stable. In the other limit, if its carbon can also become graphite with no barrier, which may be too easy, the precursor alone first goes on depositing at 500 °C in rev-vdW-DF2. Only bare C atoms and chains become graphite, so any other fragments can jam the face, and delay that by over 100 K.", "rev-vdW-DF2": 323.0, "r²SCAN+rVV10": 323.0, "optB88-vdW": 323.0}, {"member": "Co2(CO)8", "note": "None up to 923 K in RPBE. Any metal from the precursor by itself grows at this compound face's rates, though it would soon cover the face, so such growth may be false. The precursor's carbon has no sink in the model's main runs, so any that stays shuts the face, and limits the growth by assumption. A lack of deposition by the precursor alone, or a window's upper end, is therefore no sign that it's stable. In the other limit, if its carbon can also become graphite with no barrier, which may be too easy, the precursor alone first goes on depositing at 75 °C in rev-vdW-DF2. Only bare C atoms and chains become graphite, so any other fragments can jam the face, and delay that by over 100 K.", "rev-vdW-DF2": 848.0, "r²SCAN+rVV10": 898.0, "optB88-vdW": 823.0}, {"member": "CoCp(CO)2", "note": "Perhaps lower in rev-vdW-DF2, r²SCAN+rVV10 and optB88-vdW. The precursor's carbon has no sink in the model's main runs, so any that stays shuts the face, and limits the growth by assumption. A lack of deposition by the precursor alone, or a window's upper end, is therefore no sign that it's stable. In the other limit, if its carbon can also become graphite with no barrier, which may be too easy, the precursor alone first goes on depositing at 350 °C in rev-vdW-DF2. Only bare C atoms and chains become graphite, so any other fragments can jam the face, and delay that by over 100 K.", "rev-vdW-DF2": 323.0, "r²SCAN+rVV10": 323.0, "optB88-vdW": 323.0, "RPBE": 448.0}, {"member": "CoCp2", "note": "None up to 923 K in RPBE. Perhaps lower in rev-vdW-DF2, r²SCAN+rVV10 and optB88-vdW. The precursor's carbon has no sink in the model's main runs, so any that stays shuts the face, and limits the growth by assumption. A lack of deposition by the precursor alone, or a window's upper end, is therefore no sign that it's stable. In the other limit, if its carbon can also become graphite with no barrier, which may be too easy, the precursor alone first goes on depositing at 325 °C in rev-vdW-DF2. Only bare C atoms and chains become graphite, so any other fragments can jam the face, and delay that by over 100 K.", "rev-vdW-DF2": 323.0, "r²SCAN+rVV10": 323.0, "optB88-vdW": 323.0}], "agreement": {"margin": 25.0, "all methods but RPBE": {"on_each_member's_sign": {"agree": 11, "disagree": 0}, "on_each_pair's_order": {"agree": 10, "disagree": 0, "too_close_to_tell": 45}}, "all methods": {"on_each_member's_sign": {"agree": 11, "disagree": 0}, "on_each_pair's_order": {"agree": 10, "disagree": 0, "too_close_to_tell": 45}}, "r²SCAN+rVV10 against rev-vdW-DF2": {"on_each_member's_sign": {"agree": 11, "disagree": 0}, "on_each_pair's_order": {"agree": 10, "disagree": 0, "too_close_to_tell": 45}, "mean_difference": 4.55, "mean_absolute_difference_as_percent_of_the_mean_size": 1.2, "mean_absolute_difference_in_changes_between_members_as_percent_of_their_mean_size": 9.5}, "optB88-vdW against rev-vdW-DF2": {"on_each_member's_sign": {"agree": 11, "disagree": 0}, "on_each_pair's_order": {"agree": 10, "disagree": 0, "too_close_to_tell": 45}, "mean_difference": -2.27, "mean_absolute_difference_as_percent_of_the_mean_size": 0.6, "mean_absolute_difference_in_changes_between_members_as_percent_of_their_mean_size": 4.8}, "RPBE against rev-vdW-DF2": {"on_each_member's_sign": {"agree": 2, "disagree": 0}, "on_each_pair's_order": {"agree": 0, "disagree": 0, "too_close_to_tell": 1}, "mean_difference": 62.5, "mean_absolute_difference_as_percent_of_the_mean_size": 19.3, "mean_absolute_difference_in_changes_between_members_as_percent_of_their_mean_size": null}}}, {"quantity": "the lowest temperature at which the precursor by itself goes on depositing if its carbon can also become graphite with no barrier, in K", "methods_and_checks": ["Our own mean-field simulations of thermal ALD on one face of the film, every 25 °C from 50 to 650 °C, with rate constants from plane-wave DFT: rev-vdW-DF2's structures and vibrations, and each functional's single points. Doses are 10 Pa of the precursor for 2 s and 100 Pa of each co-reactant for 10 s. optB88-vdW is close kin to rev-vdW-DF2, and RPBE has no dispersion, which can give a molecule a false barrier to landing. The model has only the film's own surface and buries free carbon only where a quantity says so, so it can miss the decomposition that ends a real window. It assumes that by-products never return, so that an uphill cycle can run, that a dose of Si or B limits itself, and that just one layer of a compound film can react in a cycle, and mixes freely. It also assumes that H and a co-reactant's own species don't crowd the precursor's, though in DFT's layers they do. Many windows rest on that, so a note gives rev-vdW-DF2's value with shared crowding where it differs. Each cycle has its own list of steps, whose choice can change a carbon-bearing precursor's growth hundreds of times, and decide whether there is any. A full layer can jam, since a step's products need their whole size in it, which can give a false lack of growth. Growth can be very sensitive to those sizes: making one residue 7% smaller cut one cycle's a hundredfold, and giving fragments that differ only in H their own sizes, in place of one, moved some onsets by over 200 K, in several functionals alike. Growth counts as the film's where it's near its composition, the precursor doesn't go on depositing with its residues, and no one foreign solid stays favoured, with over one atom a nm² of its foreign elements on the face, through all the doses (in unlimited growth, the precursor's) of the last cycle, or of most of the last ones where they swing. One usually is after some dose, so a real film may be impure. Growth doesn't count as self-limited where a longer dose of the precursor, or of a co-reactant with Al or Zn, was found to raise the deposit steeply, to several layers. All four functionals put every checked deposition from a halide, a carbonyl or RuO4 too far uphill, by about half of its enthalpy's mean size, so a lack of growth, or etching, may be false even where they agree. This model missed our pass mark against published processes (70% of each outcome right, and temperatures within 50 K, better than guessing their median and 75% in order). So did an earlier version, whose cases guided its changes. It ran at its own doses, on flat faces, and is fitted to no case, but wasn't built blind to any. Growth counted, self-limited or not, at any temperature that the paper tried, unless one foreign solid stayed favoured. The figures are rev-vdW-DF2's. Its new cases are too few for a pass. Of 6 processes that grew the metal, it grew it in 3, but all of those are just old cases with one more dose. In 6 that grew an oxide or a nitride, it grew no metal, but nothing else either. For 7 precursors, its temperatures of decomposition were a mean 219 K from the published ones (42% of the absolute temperature; +162 K with its sign), or 120 K (23%; +40 K) if their carbon can become graphite, against 85 K for guessing their median. Many of the published ones are only upper bounds, and one is disputed. On the old cases, which are no test of the changes, it grew the metal in 19 of the 24 that did (RPBE in 4, and rev-vdW-DF2 in 2 if every adsorbate crowds every other), and wrongly in 3 of the 11 that didn't. It was off by 78 K (16%; +58 K) in 18 lowest reported temperatures of growth, against 47 K for guessing, and by 267 K (50%; +255 K) in 8 of decomposition, or 126 K (24%; +37 K) with graphite, against 86 K. Temperatures outside 50 to 650 °C count as those ends, and without graphite 9 of the 15 precursors didn't decompose below 650 °C. Most of the processes that grew the metal burn the ligands of Ru, Rh or Ir, and none confirms the model's growth from a chloride, or of a silicide or an aluminide. The model also missed our pass mark on published processes for Co, Cu, Ni, Pt, W and four nitrides, with no silicide or aluminide among them. They were listed beforehand, but the model was then changed after runs on closely related cycles, and a few weren't calculated. In rev-vdW-DF2 it grew the metal in 13 of 15 that did (7 if every adsorbate crowds every other, and 4 in RPBE), though two of those were only a Cu precursor's own decomposition. The count stayed at 13 until more of nitrogen's steps were added, which made it 14, but that came after these results had been seen, so the gain is no test. It grew the metal in just 2 of 12 more that had been set aside as poorer tests. It grew a conducting nitride in 2 of 10 that did, and only from 450 °C. Of 28 that gave an oxide, another nitride or nothing, it wrongly grew the conductor in 11 (4 with that crowding), and nothing in 14. With O₂ or O₃ as the only co-reactant, all 12 processes of Co, Cu, Ni and W really gave oxides, but it gave the metal in 7. It was off by a mean 122 K (23% of the absolute temperature; +89 K with its sign) in 11 lowest reported temperatures of growth, most of all on the nitrides, against 79 K for guessing their median. In 11 temperatures of decomposition, many only bounds and none on Cu or Ni, it was off by 264 K (51%; +264 K), or 135 K (26%; +84 K) with graphite, against 66 K. Those figures count as 650 °C the 2 that didn't grow below that, and the 7 that didn't decompose (1 with graphite)."], "members": [{"member": "Co(CH2CHCH2)(CO)3", "note": "No temperature can be given in RPBE. With shared crowding, 448 K. Any metal from the precursor by itself grows at this compound face's rates, though it would soon cover the face, so such growth may be false. The precursor's carbon has no sink in the model's main runs, so any that stays shuts the face, and limits the growth by assumption. A lack of deposition by the precursor alone, or a window's upper end, is therefore no sign that it's stable. In the other limit, if its carbon can also become graphite with no barrier, which may be too easy, the precursor alone first goes on depositing at 150 °C in rev-vdW-DF2. Only bare C atoms and chains become graphite, so any other fragments can jam the face, and delay that by over 100 K.", "rev-vdW-DF2": 423.0, "r²SCAN+rVV10": 473.0, "optB88-vdW": 398.0}, {"member": "Co(CO)3(NO)", "note": "No temperature can be given in rev-vdW-DF2, r²SCAN+rVV10 and optB88-vdW. Any metal from the precursor by itself grows at this compound face's rates, though it would soon cover the face, so such growth may be false. The precursor's carbon has no sink in the model's main runs, so any that stays shuts the face, and limits the growth by assumption. A lack of deposition by the precursor alone, or a window's upper end, is therefore no sign that it's stable. In the other limit, if its carbon can also become graphite with no barrier, which may be too easy, the precursor alone still stops up to 650 °C in rev-vdW-DF2. Other residues, or fragments that don't reach bare C, can still shut the face, so that is no sign of stability either. Near or below the simulated amounts of N* and O*, DFT's layers rebuild the face or react, so their saturation is unsure, and a real face may go on reacting.", "RPBE": 848.0}, {"member": "Co(EtCp)2", "note": "No temperature can be given in RPBE. The precursor's carbon has no sink in the model's main runs, so any that stays shuts the face, and limits the growth by assumption. A lack of deposition by the precursor alone, or a window's upper end, is therefore no sign that it's stable. In the other limit, if its carbon can also become graphite with no barrier, which may be too easy, the precursor alone first goes on depositing at 550 °C in rev-vdW-DF2. Only bare C atoms and chains become graphite, so any other fragments can jam the face, and delay that by over 100 K.", "rev-vdW-DF2": 823.0, "r²SCAN+rVV10": 823.0, "optB88-vdW": 798.0}, {"member": "Co(Me-amd)2", "note": "No temperature can be given in RPBE. With shared crowding, 473 K. The precursor's carbon has no sink in the model's main runs, so any that stays shuts the face, and limits the growth by assumption. A lack of deposition by the precursor alone, or a window's upper end, is therefore no sign that it's stable. In the other limit, if its carbon can also become graphite with no barrier, which may be too easy, the precursor alone first goes on depositing at 150 °C in rev-vdW-DF2. Only bare C atoms and chains become graphite, so any other fragments can jam the face, and delay that by over 100 K. Each functional takes free Co(Me-amd)2 at its own lowest spin, with 1 unpaired electron in rev-vdW-DF2, but 3 in r²SCAN+rVV10. On the face they all began from rev-vdW-DF2's spin, so one that favours another may bind it too weakly, by up to several tenths of an eV.", "rev-vdW-DF2": 423.0, "r²SCAN+rVV10": 498.0, "optB88-vdW": 423.0}, {"member": "Co(acac)2", "note": "No temperature can be given in r²SCAN+rVV10 and RPBE. The precursor's carbon has no sink in the model's main runs, so any that stays shuts the face, and limits the growth by assumption. A lack of deposition by the precursor alone, or a window's upper end, is therefore no sign that it's stable. In the other limit, if its carbon can also become graphite with no barrier, which may be too easy, the precursor alone first goes on depositing at 600 °C in rev-vdW-DF2. Only bare C atoms and chains become graphite, so any other fragments can jam the face, and delay that by over 100 K. Each functional takes free Co(acac)2 at its own lowest spin, with 1 unpaired electron in rev-vdW-DF2, but 3 in r²SCAN+rVV10. On the face they all began from rev-vdW-DF2's spin, so one that favours another may bind it too weakly, by up to several tenths of an eV.", "rev-vdW-DF2": 873.0, "optB88-vdW": 923.0}, {"member": "Co(acac)3", "note": "No temperature can be given in RPBE. With shared crowding, 848 K. The precursor's carbon has no sink in the model's main runs, so any that stays shuts the face, and limits the growth by assumption. A lack of deposition by the precursor alone, or a window's upper end, is therefore no sign that it's stable. In the other limit, if its carbon can also become graphite with no barrier, which may be too easy, the precursor alone first goes on depositing at 550 °C in rev-vdW-DF2. Only bare C atoms and chains become graphite, so any other fragments can jam the face, and delay that by over 100 K.", "rev-vdW-DF2": 823.0, "r²SCAN+rVV10": 898.0, "optB88-vdW": 873.0}, {"member": "Co(iPr-amd)2", "note": "No temperature can be given in r²SCAN+rVV10 and RPBE. As the precursor lands, a ligand already lets go of much of its hold on the metal, so its binding includes that, and its first barriers aren't those of the whole molecule. Whether a search finds such a form is partly chance, and can make similar precursors' binding differ by over 2 eV. The precursor's carbon has no sink in the model's main runs, so any that stays shuts the face, and limits the growth by assumption. A lack of deposition by the precursor alone, or a window's upper end, is therefore no sign that it's stable. In the other limit, if its carbon can also become graphite with no barrier, which may be too easy, the precursor alone first goes on depositing at 475 °C in rev-vdW-DF2. Only bare C atoms and chains become graphite, so any other fragments can jam the face, and delay that by over 100 K. Each functional takes free Co(iPr-amd)2 at its own lowest spin, with 1 unpaired electron in rev-vdW-DF2, but 3 in r²SCAN+rVV10 and 3 in RPBE. On the face they all began from rev-vdW-DF2's spin, so one that favours another may bind it too weakly, by up to several tenths of an eV.", "rev-vdW-DF2": 748.0, "optB88-vdW": 723.0}, {"member": "Co(iPr-dad)2", "note": "No temperature can be given in RPBE. The precursor's carbon has no sink in the model's main runs, so any that stays shuts the face, and limits the growth by assumption. A lack of deposition by the precursor alone, or a window's upper end, is therefore no sign that it's stable. In the other limit, if its carbon can also become graphite with no barrier, which may be too easy, the precursor alone first goes on depositing at 475 °C in rev-vdW-DF2. Only bare C atoms and chains become graphite, so any other fragments can jam the face, and delay that by over 100 K.", "rev-vdW-DF2": 748.0, "r²SCAN+rVV10": 923.0, "optB88-vdW": 698.0}, {"member": "Co(tmeda)Cl2", "note": "No temperature can be given in RPBE. With shared crowding, 873 K. The precursor's carbon has no sink in the model's main runs, so any that stays shuts the face, and limits the growth by assumption. A lack of deposition by the precursor alone, or a window's upper end, is therefore no sign that it's stable. In the other limit, if its carbon can also become graphite with no barrier, which may be too easy, the precursor alone first goes on depositing at 500 °C in rev-vdW-DF2. Only bare C atoms and chains become graphite, so any other fragments can jam the face, and delay that by over 100 K.", "rev-vdW-DF2": 773.0, "r²SCAN+rVV10": 898.0, "optB88-vdW": 798.0}, {"member": "Co2(CO)8", "note": "Perhaps lower in optB88-vdW and RPBE. Any metal from the precursor by itself grows at this compound face's rates, though it would soon cover the face, so such growth may be false. The precursor's carbon has no sink in the model's main runs, so any that stays shuts the face, and limits the growth by assumption. A lack of deposition by the precursor alone, or a window's upper end, is therefore no sign that it's stable. In the other limit, if its carbon can also become graphite with no barrier, which may be too easy, the precursor alone first goes on depositing at 75 °C in rev-vdW-DF2. Only bare C atoms and chains become graphite, so any other fragments can jam the face, and delay that by over 100 K.", "rev-vdW-DF2": 348.0, "r²SCAN+rVV10": 373.0, "optB88-vdW": 323.0, "RPBE": 323.0}, {"member": "CoCp(CO)2", "note": "With shared crowding, 673 K. The precursor's carbon has no sink in the model's main runs, so any that stays shuts the face, and limits the growth by assumption. A lack of deposition by the precursor alone, or a window's upper end, is therefore no sign that it's stable. In the other limit, if its carbon can also become graphite with no barrier, which may be too easy, the precursor alone first goes on depositing at 350 °C in rev-vdW-DF2. Only bare C atoms and chains become graphite, so any other fragments can jam the face, and delay that by over 100 K.", "rev-vdW-DF2": 623.0, "r²SCAN+rVV10": 598.0, "optB88-vdW": 673.0, "RPBE": 648.0}, {"member": "CoCp2", "note": "No temperature can be given in RPBE. With shared crowding, 648 K. The precursor's carbon has no sink in the model's main runs, so any that stays shuts the face, and limits the growth by assumption. A lack of deposition by the precursor alone, or a window's upper end, is therefore no sign that it's stable. In the other limit, if its carbon can also become graphite with no barrier, which may be too easy, the precursor alone first goes on depositing at 325 °C in rev-vdW-DF2. Only bare C atoms and chains become graphite, so any other fragments can jam the face, and delay that by over 100 K.", "rev-vdW-DF2": 598.0, "r²SCAN+rVV10": 573.0, "optB88-vdW": 623.0}], "agreement": {"margin": 25.0, "all methods but RPBE": {"on_each_member's_sign": {"agree": 11, "disagree": 0}, "on_each_pair's_order": {"agree": 44, "disagree": 2, "too_close_to_tell": 9}}, "all methods": {"on_each_member's_sign": {"agree": 11, "disagree": 0}, "on_each_pair's_order": {"agree": 44, "disagree": 2, "too_close_to_tell": 9}}, "optB88-vdW against rev-vdW-DF2": {"on_each_member's_sign": {"agree": 11, "disagree": 0}, "on_each_pair's_order": {"agree": 47, "disagree": 0, "too_close_to_tell": 8}, "mean_difference": 4.55, "mean_absolute_difference_as_percent_of_the_mean_size": 4.9, "mean_absolute_difference_in_changes_between_members_as_percent_of_their_mean_size": 19.9}, "r²SCAN+rVV10 against rev-vdW-DF2": {"on_each_member's_sign": {"agree": 9, "disagree": 0}, "on_each_pair's_order": {"agree": 28, "disagree": 2, "too_close_to_tell": 6}, "mean_difference": 52.8, "mean_absolute_difference_as_percent_of_the_mean_size": 10.3, "mean_absolute_difference_in_changes_between_members_as_percent_of_their_mean_size": 36.7}, "RPBE against rev-vdW-DF2": {"on_each_member's_sign": {"agree": 2, "disagree": 0}, "on_each_pair's_order": {"agree": 1, "disagree": 0}, "mean_difference": 0.0, "mean_absolute_difference_as_percent_of_the_mean_size": 5.1, "mean_absolute_difference_in_changes_between_members_as_percent_of_their_mean_size": 18.2}}}, {"quantity": "the width of the film's window of self-limited growth up to 400 °C, in K (25 for each temperature in it)", "methods_and_checks": ["Our own mean-field simulations of thermal ALD on one face of the film, every 25 °C from 50 to 650 °C, with rate constants from plane-wave DFT: rev-vdW-DF2's structures and vibrations, and each functional's single points. Doses are 10 Pa of the precursor for 2 s and 100 Pa of each co-reactant for 10 s. optB88-vdW is close kin to rev-vdW-DF2, and RPBE has no dispersion, which can give a molecule a false barrier to landing. The model has only the film's own surface and buries free carbon only where a quantity says so, so it can miss the decomposition that ends a real window. It assumes that by-products never return, so that an uphill cycle can run, that a dose of Si or B limits itself, and that just one layer of a compound film can react in a cycle, and mixes freely. It also assumes that H and a co-reactant's own species don't crowd the precursor's, though in DFT's layers they do. Many windows rest on that, so a note gives rev-vdW-DF2's value with shared crowding where it differs. Each cycle has its own list of steps, whose choice can change a carbon-bearing precursor's growth hundreds of times, and decide whether there is any. A full layer can jam, since a step's products need their whole size in it, which can give a false lack of growth. Growth can be very sensitive to those sizes: making one residue 7% smaller cut one cycle's a hundredfold, and giving fragments that differ only in H their own sizes, in place of one, moved some onsets by over 200 K, in several functionals alike. Growth counts as the film's where it's near its composition, the precursor doesn't go on depositing with its residues, and no one foreign solid stays favoured, with over one atom a nm² of its foreign elements on the face, through all the doses (in unlimited growth, the precursor's) of the last cycle, or of most of the last ones where they swing. One usually is after some dose, so a real film may be impure. Growth doesn't count as self-limited where a longer dose of the precursor, or of a co-reactant with Al or Zn, was found to raise the deposit steeply, to several layers. All four functionals put every checked deposition from a halide, a carbonyl or RuO4 too far uphill, by about half of its enthalpy's mean size, so a lack of growth, or etching, may be false even where they agree. This model missed our pass mark against published processes (70% of each outcome right, and temperatures within 50 K, better than guessing their median and 75% in order). So did an earlier version, whose cases guided its changes. It ran at its own doses, on flat faces, and is fitted to no case, but wasn't built blind to any. Growth counted, self-limited or not, at any temperature that the paper tried, unless one foreign solid stayed favoured. The figures are rev-vdW-DF2's. Its new cases are too few for a pass. Of 6 processes that grew the metal, it grew it in 3, but all of those are just old cases with one more dose. In 6 that grew an oxide or a nitride, it grew no metal, but nothing else either. For 7 precursors, its temperatures of decomposition were a mean 219 K from the published ones (42% of the absolute temperature; +162 K with its sign), or 120 K (23%; +40 K) if their carbon can become graphite, against 85 K for guessing their median. Many of the published ones are only upper bounds, and one is disputed. On the old cases, which are no test of the changes, it grew the metal in 19 of the 24 that did (RPBE in 4, and rev-vdW-DF2 in 2 if every adsorbate crowds every other), and wrongly in 3 of the 11 that didn't. It was off by 78 K (16%; +58 K) in 18 lowest reported temperatures of growth, against 47 K for guessing, and by 267 K (50%; +255 K) in 8 of decomposition, or 126 K (24%; +37 K) with graphite, against 86 K. Temperatures outside 50 to 650 °C count as those ends, and without graphite 9 of the 15 precursors didn't decompose below 650 °C. Most of the processes that grew the metal burn the ligands of Ru, Rh or Ir, and none confirms the model's growth from a chloride, or of a silicide or an aluminide. The model also missed our pass mark on published processes for Co, Cu, Ni, Pt, W and four nitrides, with no silicide or aluminide among them. They were listed beforehand, but the model was then changed after runs on closely related cycles, and a few weren't calculated. In rev-vdW-DF2 it grew the metal in 13 of 15 that did (7 if every adsorbate crowds every other, and 4 in RPBE), though two of those were only a Cu precursor's own decomposition. The count stayed at 13 until more of nitrogen's steps were added, which made it 14, but that came after these results had been seen, so the gain is no test. It grew the metal in just 2 of 12 more that had been set aside as poorer tests. It grew a conducting nitride in 2 of 10 that did, and only from 450 °C. Of 28 that gave an oxide, another nitride or nothing, it wrongly grew the conductor in 11 (4 with that crowding), and nothing in 14. With O₂ or O₃ as the only co-reactant, all 12 processes of Co, Cu, Ni and W really gave oxides, but it gave the metal in 7. It was off by a mean 122 K (23% of the absolute temperature; +89 K with its sign) in 11 lowest reported temperatures of growth, most of all on the nitrides, against 79 K for guessing their median. In 11 temperatures of decomposition, many only bounds and none on Cu or Ni, it was off by 264 K (51%; +264 K), or 135 K (26%; +84 K) with graphite, against 66 K. Those figures count as 650 °C the 2 that didn't grow below that, and the 7 that didn't decompose (1 with graphite)."], "members": [{"member": "Co(CH2CHCH2)(CO)3", "note": "Any metal from the precursor by itself grows at this compound face's rates, though it would soon cover the face, so such growth may be false. The precursor's carbon has no sink in the model's main runs, so any that stays shuts the face, and limits the growth by assumption. A lack of deposition by the precursor alone, or a window's upper end, is therefore no sign that it's stable. In the other limit, if its carbon can also become graphite with no barrier, which may be too easy, the precursor alone first goes on depositing at 150 °C in rev-vdW-DF2. Only bare C atoms and chains become graphite, so any other fragments can jam the face, and delay that by over 100 K. ", "rev-vdW-DF2": 0.0, "r²SCAN+rVV10": 0.0, "optB88-vdW": 0.0, "RPBE": 0.0}, {"member": "Co(CO)3(NO)", "note": "Any metal from the precursor by itself grows at this compound face's rates, though it would soon cover the face, so such growth may be false. The precursor's carbon has no sink in the model's main runs, so any that stays shuts the face, and limits the growth by assumption. A lack of deposition by the precursor alone, or a window's upper end, is therefore no sign that it's stable. In the other limit, if its carbon can also become graphite with no barrier, which may be too easy, the precursor alone still stops up to 650 °C in rev-vdW-DF2. Other residues, or fragments that don't reach bare C, can still shut the face, so that is no sign of stability either. Near or below the simulated amounts of N* and O*, DFT's layers rebuild the face or react, so their saturation is unsure, and a real face may go on reacting.", "rev-vdW-DF2": 0.0, "r²SCAN+rVV10": 0.0, "optB88-vdW": 0.0, "RPBE": 0.0}, {"member": "Co(EtCp)2", "note": "The precursor's carbon has no sink in the model's main runs, so any that stays shuts the face, and limits the growth by assumption. A lack of deposition by the precursor alone, or a window's upper end, is therefore no sign that it's stable. In the other limit, if its carbon can also become graphite with no barrier, which may be too easy, the precursor alone first goes on depositing at 550 °C in rev-vdW-DF2. Only bare C atoms and chains become graphite, so any other fragments can jam the face, and delay that by over 100 K.", "rev-vdW-DF2": 0.0, "r²SCAN+rVV10": 0.0, "optB88-vdW": 0.0, "RPBE": 0.0}, {"member": "Co(Me-amd)2", "note": "The precursor's carbon has no sink in the model's main runs, so any that stays shuts the face, and limits the growth by assumption. A lack of deposition by the precursor alone, or a window's upper end, is therefore no sign that it's stable. In the other limit, if its carbon can also become graphite with no barrier, which may be too easy, the precursor alone first goes on depositing at 150 °C in rev-vdW-DF2. Only bare C atoms and chains become graphite, so any other fragments can jam the face, and delay that by over 100 K. Each functional takes free Co(Me-amd)2 at its own lowest spin, with 1 unpaired electron in rev-vdW-DF2, but 3 in r²SCAN+rVV10. On the face they all began from rev-vdW-DF2's spin, so one that favours another may bind it too weakly, by up to several tenths of an eV.", "rev-vdW-DF2": 0.0, "r²SCAN+rVV10": 0.0, "optB88-vdW": 0.0, "RPBE": 0.0}, {"member": "Co(acac)2", "note": "The precursor's carbon has no sink in the model's main runs, so any that stays shuts the face, and limits the growth by assumption. A lack of deposition by the precursor alone, or a window's upper end, is therefore no sign that it's stable. In the other limit, if its carbon can also become graphite with no barrier, which may be too easy, the precursor alone first goes on depositing at 600 °C in rev-vdW-DF2. Only bare C atoms and chains become graphite, so any other fragments can jam the face, and delay that by over 100 K. Each functional takes free Co(acac)2 at its own lowest spin, with 1 unpaired electron in rev-vdW-DF2, but 3 in r²SCAN+rVV10. On the face they all began from rev-vdW-DF2's spin, so one that favours another may bind it too weakly, by up to several tenths of an eV.", "rev-vdW-DF2": 0.0, "r²SCAN+rVV10": 0.0, "optB88-vdW": 0.0, "RPBE": 0.0}, {"member": "Co(acac)3", "note": "The precursor's carbon has no sink in the model's main runs, so any that stays shuts the face, and limits the growth by assumption. A lack of deposition by the precursor alone, or a window's upper end, is therefore no sign that it's stable. In the other limit, if its carbon can also become graphite with no barrier, which may be too easy, the precursor alone first goes on depositing at 550 °C in rev-vdW-DF2. Only bare C atoms and chains become graphite, so any other fragments can jam the face, and delay that by over 100 K.", "rev-vdW-DF2": 0.0, "r²SCAN+rVV10": 0.0, "optB88-vdW": 0.0, "RPBE": 0.0}, {"member": "Co(iPr-amd)2", "note": "As the precursor lands, a ligand already lets go of much of its hold on the metal, so its binding includes that, and its first barriers aren't those of the whole molecule. Whether a search finds such a form is partly chance, and can make similar precursors' binding differ by over 2 eV. The precursor's carbon has no sink in the model's main runs, so any that stays shuts the face, and limits the growth by assumption. A lack of deposition by the precursor alone, or a window's upper end, is therefore no sign that it's stable. In the other limit, if its carbon can also become graphite with no barrier, which may be too easy, the precursor alone first goes on depositing at 475 °C in rev-vdW-DF2. Only bare C atoms and chains become graphite, so any other fragments can jam the face, and delay that by over 100 K. Each functional takes free Co(iPr-amd)2 at its own lowest spin, with 1 unpaired electron in rev-vdW-DF2, but 3 in r²SCAN+rVV10 and 3 in RPBE. On the face they all began from rev-vdW-DF2's spin, so one that favours another may bind it too weakly, by up to several tenths of an eV.", "rev-vdW-DF2": 0.0, "r²SCAN+rVV10": 0.0, "optB88-vdW": 0.0, "RPBE": 0.0}, {"member": "Co(iPr-dad)2", "note": "The precursor's carbon has no sink in the model's main runs, so any that stays shuts the face, and limits the growth by assumption. A lack of deposition by the precursor alone, or a window's upper end, is therefore no sign that it's stable. In the other limit, if its carbon can also become graphite with no barrier, which may be too easy, the precursor alone first goes on depositing at 475 °C in rev-vdW-DF2. Only bare C atoms and chains become graphite, so any other fragments can jam the face, and delay that by over 100 K.", "rev-vdW-DF2": 0.0, "r²SCAN+rVV10": 0.0, "optB88-vdW": 0.0, "RPBE": 0.0}, {"member": "Co(tmeda)Cl2", "note": "The precursor's carbon has no sink in the model's main runs, so any that stays shuts the face, and limits the growth by assumption. A lack of deposition by the precursor alone, or a window's upper end, is therefore no sign that it's stable. In the other limit, if its carbon can also become graphite with no barrier, which may be too easy, the precursor alone first goes on depositing at 500 °C in rev-vdW-DF2. Only bare C atoms and chains become graphite, so any other fragments can jam the face, and delay that by over 100 K.", "rev-vdW-DF2": 0.0, "r²SCAN+rVV10": 0.0, "optB88-vdW": 0.0, "RPBE": 0.0}, {"member": "Co2(CO)8", "note": "Any metal from the precursor by itself grows at this compound face's rates, though it would soon cover the face, so such growth may be false. The precursor's carbon has no sink in the model's main runs, so any that stays shuts the face, and limits the growth by assumption. A lack of deposition by the precursor alone, or a window's upper end, is therefore no sign that it's stable. In the other limit, if its carbon can also become graphite with no barrier, which may be too easy, the precursor alone first goes on depositing at 75 °C in rev-vdW-DF2. Only bare C atoms and chains become graphite, so any other fragments can jam the face, and delay that by over 100 K.", "rev-vdW-DF2": 0.0, "r²SCAN+rVV10": 0.0, "optB88-vdW": 0.0, "RPBE": 0.0}, {"member": "CoCl2", "note": "For this halide the functionals may err downhill. rev-vdW-DF2's enthalpy of 1/2 [CoCl2]2(g) → Co(s) + Cl2(g) at 25 °C is 0.99 eV, 40% under ωB97M-V's 1.66 (which uses the metal's measured sublimation), and optB88-vdW's is near it. So their growth, above all by the precursor alone, may be false or begin too cold. Any metal from the precursor by itself grows at this compound face's rates, though it would soon cover the face, so such growth may be false. AlCl3 leaves as fast as its vapour pressure in the model allows at 50 °C in rev-vdW-DF2; 50 to 75 °C in r²SCAN+rVV10. That rate is an upper bound, and the pressure can be several powers of ten off, so any etching, onset or end of growth there is unsure. In rev-vdW-DF2 CoCl2's dose is over 10,000 times its vapour pressure at 50 to 225 °C, so it would probably just condense there. The model doesn't let it, so any growth there may be false. At 175 °C in r²SCAN+rVV10 the cycles don't settle, but swing, and their mean is given. Such swings need the model's uniform layer, and may not be real.", "rev-vdW-DF2": 0.0, "r²SCAN+rVV10": 0.0, "optB88-vdW": 0.0, "RPBE": 0.0}, {"member": "CoCp(CO)2", "note": "The precursor's carbon has no sink in the model's main runs, so any that stays shuts the face, and limits the growth by assumption. A lack of deposition by the precursor alone, or a window's upper end, is therefore no sign that it's stable. In the other limit, if its carbon can also become graphite with no barrier, which may be too easy, the precursor alone first goes on depositing at 350 °C in rev-vdW-DF2. Only bare C atoms and chains become graphite, so any other fragments can jam the face, and delay that by over 100 K.", "rev-vdW-DF2": 0.0, "r²SCAN+rVV10": 0.0, "optB88-vdW": 0.0, "RPBE": 0.0}, {"member": "CoCp2", "note": "The precursor's carbon has no sink in the model's main runs, so any that stays shuts the face, and limits the growth by assumption. A lack of deposition by the precursor alone, or a window's upper end, is therefore no sign that it's stable. In the other limit, if its carbon can also become graphite with no barrier, which may be too easy, the precursor alone first goes on depositing at 325 °C in rev-vdW-DF2. Only bare C atoms and chains become graphite, so any other fragments can jam the face, and delay that by over 100 K.", "rev-vdW-DF2": 0.0, "r²SCAN+rVV10": 0.0, "optB88-vdW": 0.0, "RPBE": 0.0}, {"member": "CoH(PF3)4", "note": "Any metal from the precursor by itself grows at this compound face's rates, though it would soon cover the face, so such growth may be false. AlF leaves as fast as its vapour pressure in the model allows at 275 °C in rev-vdW-DF2; 250 °C in optB88-vdW. That rate is an upper bound, and the pressure can be several powers of ten off, so any etching, onset or end of growth there is unsure.", "rev-vdW-DF2": 0.0, "r²SCAN+rVV10": 0.0, "optB88-vdW": 0.0, "RPBE": 0.0}], "agreement": {"margin": 25.0, "all methods but RPBE": {"on_each_member's_sign": {"agree": 0, "disagree": 0, "too_close_to_tell": 14}, "on_each_pair's_order": {"agree": 0, "disagree": 0, "too_close_to_tell": 91}}, "all methods": {"on_each_member's_sign": {"agree": 0, "disagree": 0, "too_close_to_tell": 14}, "on_each_pair's_order": {"agree": 0, "disagree": 0, "too_close_to_tell": 91}}, "r²SCAN+rVV10 against rev-vdW-DF2": {"on_each_member's_sign": {"agree": 0, "disagree": 0, "too_close_to_tell": 14}, "on_each_pair's_order": {"agree": 0, "disagree": 0, "too_close_to_tell": 91}, "mean_difference": 0.0, "mean_absolute_difference_as_percent_of_the_mean_size": null, "mean_absolute_difference_in_changes_between_members_as_percent_of_their_mean_size": null}, "optB88-vdW against rev-vdW-DF2": {"on_each_member's_sign": {"agree": 0, "disagree": 0, "too_close_to_tell": 14}, "on_each_pair's_order": {"agree": 0, "disagree": 0, "too_close_to_tell": 91}, "mean_difference": 0.0, "mean_absolute_difference_as_percent_of_the_mean_size": null, "mean_absolute_difference_in_changes_between_members_as_percent_of_their_mean_size": null}, "RPBE against rev-vdW-DF2": {"on_each_member's_sign": {"agree": 0, "disagree": 0, "too_close_to_tell": 14}, "on_each_pair's_order": {"agree": 0, "disagree": 0, "too_close_to_tell": 91}, "mean_difference": 0.0, "mean_absolute_difference_as_percent_of_the_mean_size": null, "mean_absolute_difference_in_changes_between_members_as_percent_of_their_mean_size": null}}}]}